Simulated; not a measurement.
{"subject": "Diffusion of F along the Σ17 (530)[001] symmetric tilt boundary of W (bcc)", "series": ["Solutes and the host's own atoms diffusing along the Σ17 (530)[001] symmetric tilt boundary of W (bcc), in which the moving element changes", "Diffusion of F along grain boundaries of W (bcc), in which the boundary changes", "Diffusion of F along the Σ17 (530)[001] symmetric tilt boundary of metals, in which the host changes"], "method": "Plane-wave PAW r²SCAN, at a cutoff of 570 eV, with no spin–orbit coupling, zero-point energy, tunnelling or entropy. The periodic cell has 144 sites and one defect, 9.5 Å from its images. Its size is fixed, as are the atoms at its second boundary, 13.3 Å away. The perfect crystal's cell has 128 sites, and meshes that are about as dense. A learned potential proposed the defect's forms and the hops between them, some of several atoms at once, within about 4.5 Å of the boundary. An optimiser of ours then relaxed on r²SCAN's forces the forms that might be lowest, and the forms and saddles of the lowest routes, aiming at 0.03 eV/Å, on 4 k-points and with a Gaussian smearing of 0.25 eV. Those runs had no spin. Hops in which atoms pass from site to site in a ring round the cell were left out. Each relaxed hop was traced from end to end, in steps that move no atom by more than about 1 Å, so a short one may have no points but its ends and its top. No frequencies were calculated. Each energy is a single point on 25 k-points, with a search for lower electronic states, extrapolated from a smearing of 0.15 eV. There the program solves a few k-points and interpolates to the rest, and the search's trials take a coarser mesh. The other methods are such single points on r²SCAN's deciding structures, on 25 k-points, scaled to their own volume of W: PBEsol (510 eV, lengths × 0.9952) and RPBE (510 eV, lengths × 1.0091). Lengths, charges and moments are r²SCAN's. A route is a chain of hops that carries F on without end, at least partly along the named direction, and its migration barrier is its highest point over that defect's lowest form. A guest and its vacancy or extra atom travel together, within about half the cell's width, so routes on which they part are left out. Each activation energy counts from the lowest state in its own cell, so where the boundary binds the mover it can have a higher one than the crystal and still carry more. An activation energy adds the cost of forming that defect from the lowest state of F in the same cell, with the host's atoms taken from or given to the perfect crystal.", "known_errors": "In random cases without a gap, a second search, twice as hard and on another potential, changed the easiest direction's value by 0.03 eV on average (2% of the mean value), and by over 0.1 eV in 4 of 32, and the other direction's by 0.02 eV on average (1% of the mean value), and by over 0.1 eV in 3 of 32. In tests, mostly of metals' grain boundaries, a new search in a cell of about twice the area changed the easiest direction's value by 0.15 eV on average (8% of the mean value), and by over 0.1 eV in 7 of 12, and the other direction's by 0.13 eV on average (6% of the mean value), and by over 0.1 eV in 3 of 11. One ordered boundary or interface at 0 K isn't a real one, which is more disordered and has many routes.", "lab_check": "This sort missed its lab check, of activation energies in metals. Differences between guests in one metal were off by 0.41 eV, or 148% of their measured size. Differences between metals' self-diffusion were off by 0.50 eV, or 54% of their measured size. Most guests' measurements are of the triple product, which includes segregation, and were compared with the route's top over the guest in the perfect crystal. The median of three of our higher-energy boundaries stood for a polycrystal. Each was taken in its easiest direction, though a real polycrystal needs the harder ones too.", "clean_boundary": {"method": "r²SCAN", "crystal": "bcc", "sigma": 17, "disorientation_deg": 28.07, "energy_J_m2": 2.791, "excess_volume_A": 0.29, "work_of_separation_J_m2": 5.08, "roomiest_hole_radius_A": 2.07, "roomiest_hole_radius_in_the_bulk_A": 1.77, "repeat_in_coincidence_cells": 1, "found_by": "A search of 1,990 trials on interatomic potentials, ranked by the learned PET-MAD, varied the grains' slide, the boundary's number of atoms and its repeat, at the crystal's composition. r²SCAN relaxed the lowest candidates, and this is the lowest of those that ended soundly, or the simplest that ties with it. Another form lies within 3% of its energy."}, "in_the_perfect_crystal": [{"defect": "F on a site", "searched": {"PET-MAD": {"starts": 5, "forms": 2}, "r²SCAN": {"forms": 1}}, "forms": [{"form": "A", "F": {"neighbours_A": {"W": [2.19, 2.33, 2.34, 2.34, 2.35]}, "next_atom_beyond_those_A": 3.35, "Voronoi_volume_A3": 14.9, "from_the_nearest_W_site_A": 1.06, "Bader_charge_e": -0.79}, "over_the_lowest_form_eV": {"r²SCAN": 0.0}}], "lowest_form_over_the_lowest_state_of_F_here_eV": {"r²SCAN": 0.0, "PBEsol": 0.0, "RPBE": 0.0}}, {"defect": "F in place of W, with one W vacancy", "not_calculated": "The learned potential put this defect's forms, and any routes that it found, over 1 eV above another's."}, {"defect": "F as an interstitial", "searched": {"PET-MAD": {"starts": 22, "forms": 2, "paths": 70}, "r²SCAN": {"forms": 1, "paths": 5, "further_tops_looked_at": 5}}, "forms": [{"form": "A", "F": {"neighbours_A": {"W": [2.01, 2.01, 2.02, 2.02]}, "next_atom_beyond_those_A": 2.9, "Voronoi_volume_A3": 10.8, "Bader_charge_e": -0.84}, "over_the_lowest_form_eV": {"r²SCAN": 0.0}}], "lowest_form_over_the_lowest_state_of_F_here_eV": {"r²SCAN": 0.59, "PBEsol": 0.68, "RPBE": 0.81}, "main_hops": [{"hop": 1, "between_forms": ["A", "A"], "atoms_that_move_A": [["F", 1.12]], "F_at_the_top": {"neighbours_A": {"W": [1.97, 1.97, 2.04, 2.37, 2.37]}, "next_atom_beyond_those_A": 2.8, "Voronoi_volume_A3": 10.9, "Bader_charge_e": -0.85}, "top_over_its_two_ends_eV": {"r²SCAN": [0.37, 0.37]}, "top_over_the_lowest_form_eV": {"r²SCAN": 0.37}}], "lowest_route_in_any_direction": {"hops_in_a_repeat": 4, "repeat_A": 3.17, "highest_hop": 1, "migration_barrier_eV": {"r²SCAN": 0.37, "PBEsol": 0.36, "RPBE": 0.33}}}], "at_the_boundary": [{"defect": "F on a site", "searched": {"PET-MAD": {"starts": 24, "forms": 9}, "r²SCAN": {"forms": 1}}, "forms": [{"form": "A", "F": {"height_A": 0.59, "neighbours_A": {"W": [2.19, 2.22, 2.34, 2.42]}, "next_atom_beyond_those_A": 2.92, "Voronoi_volume_A3": 15.6, "from_the_nearest_W_site_A": 0.9, "Bader_charge_e": -0.81}, "over_the_lowest_form_eV": {"r²SCAN": 0.0}}], "lowest_form_over_the_lowest_state_of_F_here_eV": {"r²SCAN": 0.0, "PBEsol": 0.0, "RPBE": 0.0}}, {"defect": "F in place of W, with one W vacancy", "not_calculated": "The learned potential put this defect's forms, and any routes that it found, over 1 eV above another's."}, {"defect": "F as an interstitial", "searched": {"PET-MAD": {"starts": 117, "forms": 26, "paths": 277}, "r²SCAN": {"forms": 7, "paths": 7, "further_tops_looked_at": 25}}, "forms": [{"form": "A", "F": {"height_A": 0.93, "neighbours_A": {"W": [2.15, 2.16, 2.16, 2.34]}, "next_atom_beyond_those_A": 2.79, "Voronoi_volume_A3": 14.2, "Bader_charge_e": -0.82}, "host_atoms_well_off_their_sites": 1, "over_the_lowest_form_eV": {"r²SCAN": 0.0}}, {"form": "B", "F": {"height_A": 0.17, "neighbours_A": {"W": [2.14, 2.15, 2.16, 2.35]}, "next_atom_beyond_those_A": 2.98, "Voronoi_volume_A3": 14.1, "Bader_charge_e": -0.82}, "host_atoms_well_off_their_sites": 1, "over_the_lowest_form_eV": {"r²SCAN": 0.03}}, {"form": "C", "F": {"height_A": 0.44, "neighbours_A": {"W": [2.18, 2.2, 2.21, 2.22]}, "next_atom_beyond_those_A": 2.75, "Voronoi_volume_A3": 14.0, "Bader_charge_e": -0.81}, "host_atoms_well_off_their_sites": 1, "over_the_lowest_form_eV": {"r²SCAN": 0.11}}, {"form": "D", "F": {"height_A": 0.1, "neighbours_A": {"W": [2.12, 2.16, 2.17, 2.18]}, "next_atom_beyond_those_A": 2.84, "Voronoi_volume_A3": 13.1, "Bader_charge_e": -0.83}, "over_the_lowest_form_eV": {"r²SCAN": 0.21}}, {"form": "E", "F": {"height_A": 1.01, "neighbours_A": {"W": [2.09, 2.22, 2.25, 2.29, 2.29]}, "next_atom_beyond_those_A": 3.02, "Voronoi_volume_A3": 12.6, "Bader_charge_e": -0.83}, "over_the_lowest_form_eV": {"r²SCAN": 0.33}}, {"form": "F", "F": {"height_A": 0.89, "neighbours_A": {"W": [2.12, 2.15, 2.16, 2.17]}, "next_atom_beyond_those_A": 2.67, "Voronoi_volume_A3": 12.7, "Bader_charge_e": -0.82}, "over_the_lowest_form_eV": {"r²SCAN": 0.37}}], "lowest_form_over_the_lowest_state_of_F_here_eV": {"r²SCAN": 0.04, "PBEsol": 0.01, "RPBE": 0.07}, "main_hops": [{"hop": 1, "between_forms": ["D", "C"], "atoms_that_move_A": [["F", 1.12], ["W", 1.02]], "F_at_the_top": {"height_A": 0.13, "neighbours_A": {"W": [2.08, 2.13, 2.19]}, "next_atom_beyond_those_A": 2.52, "Voronoi_volume_A3": 13.1, "Bader_charge_e": -0.83}, "top_over_its_two_ends_eV": {"r²SCAN": [0.13, 0.23]}, "top_over_the_lowest_form_eV": {"r²SCAN": 0.34}}, {"hop": 2, "between_forms": ["F", "D"], "atoms_that_move_A": [["F", 1.24]], "F_at_the_top": {"height_A": 0.48, "neighbours_A": {"W": [2.15, 2.15, 2.24, 2.26, 2.64, 2.65]}, "next_atom_beyond_those_A": 3.25, "Voronoi_volume_A3": 13.0, "Bader_charge_e": -0.82}, "top_over_its_two_ends_eV": {"r²SCAN": [0.12, 0.27]}, "top_over_the_lowest_form_eV": {"r²SCAN": 0.49}}, {"hop": 3, "between_forms": ["E", "F"], "atoms_that_move_A": [["F", 1.03]], "F_at_the_top": {"height_A": 0.96, "neighbours_A": {"W": [2.07, 2.14, 2.15]}, "next_atom_beyond_those_A": 2.54, "Voronoi_volume_A3": 12.9, "Bader_charge_e": -0.82}, "top_over_its_two_ends_eV": {"r²SCAN": [0.21, 0.17]}, "top_over_the_lowest_form_eV": {"r²SCAN": 0.54}}, {"hop": 4, "between_forms": ["D", "E"], "atoms_that_move_A": [["F", 2.34]], "F_at_the_top": {"height_A": 0.53, "neighbours_A": {"W": [1.96, 1.97, 2.11]}, "next_atom_beyond_those_A": 3.02, "Voronoi_volume_A3": 14.6, "Bader_charge_e": -0.8}, "top_over_its_two_ends_eV": {"r²SCAN": [0.35, 0.23]}, "top_over_the_lowest_form_eV": {"r²SCAN": 0.56}}, {"hop": 5, "between_forms": ["C", "F"], "atoms_that_move_A": [["F", 3.64], ["W", 1.01]], "F_at_the_top": {"height_A": 0.72, "neighbours_A": {"W": [2.04, 2.05, 2.19, 2.19, 2.51]}, "next_atom_beyond_those_A": 3.08, "Voronoi_volume_A3": 12.6, "Bader_charge_e": -0.84}, "top_over_its_two_ends_eV": {"r²SCAN": [1.51, 1.25]}, "top_over_the_lowest_form_eV": {"r²SCAN": 1.62}}], "lowest_route_along_[001]": {"hops_in_a_repeat": 3, "repeat_A": {"[001]": 3.17, "[3-50]": 0.0}, "highest_hop": 4, "migration_barrier_eV": {"r²SCAN": 0.56, "PBEsol": 0.61, "RPBE": 0.55}}, "lowest_route_along_[3-50]": {"hops_in_a_repeat": 6, "repeat_A": {"[001]": 1.58, "[3-50]": 9.24}, "highest_hop": 5, "migration_barrier_eV": {"r²SCAN": 1.62, "PBEsol": 1.66, "RPBE": 1.61}}}], "result": {"in the perfect crystal": {"carried_in_r²SCAN_by": "F as an interstitial", "activation_energy_eV": {"r²SCAN": 0.96, "PBEsol": 1.04, "RPBE": 1.14}}, "along [001]": {"carried_in_r²SCAN_by": "F as an interstitial", "activation_energy_eV": {"r²SCAN": 0.6, "PBEsol": 0.62, "RPBE": 0.62}}, "along [3-50]": {"carried_in_r²SCAN_by": "F as an interstitial", "activation_energy_eV": {"r²SCAN": 1.66, "PBEsol": 1.67, "RPBE": 1.68}}, "segregation_energy_eV_negative_if_bound": {"r²SCAN": -3.09, "PBEsol": -2.83, "RPBE": -2.79}, "easiest_top_over_the_lowest_state_in_the_perfect_crystal_eV": {"r²SCAN": -2.49, "PBEsol": -2.21, "RPBE": -2.18}, "easiest_direction_less_the_perfect_crystal_eV": {"r²SCAN": -0.36, "PBEsol": -0.42, "RPBE": -0.52}, "agreement": "The methods agree on the sign. In r²SCAN, PBEsol and RPBE the activation energy is lower along the boundary. They span 0.16 eV, or 31% of the largest.", "with_the_segregation_energy_counted": {"about": "That difference plus the segregation energy is the change in the activation energy of the flux of F, while it's dilute and in equilibrium with the perfect crystal. A strongly bound one soon fills its sites, and then gains less.", "easiest_direction_less_the_perfect_crystal_eV": {"r²SCAN": -3.45, "PBEsol": -3.25, "RPBE": -3.32}, "agreement": "The methods agree on the sign. In r²SCAN, PBEsol and RPBE that flux has a lower activation energy along the boundary. They span 0.20 eV, or 6% of the largest."}, "log10_rates": {"about": "The common logarithm of (kT/h) exp(−E/kT), per second, with that activation energy as E. The prefactor is assumed, and entropies and correlation are left out, so it may be off by a few powers of ten.", "at_100_C": {"easiest direction": {"r²SCAN": 4.8, "PBEsol": 4.5, "RPBE": 4.5, "spread": 0.3}, "perfect crystal": {"r²SCAN": -0.1, "PBEsol": -1.2, "RPBE": -2.5, "spread": 2.4}}, "at_400_C": {"easiest direction": {"r²SCAN": 8.7, "PBEsol": 8.5, "RPBE": 8.5, "spread": 0.2}, "perfect crystal": {"r²SCAN": 6.0, "PBEsol": 5.4, "RPBE": 4.6, "spread": 1.4}}}}, "structures": {"of": "F as an interstitial, at the boundary, relaxed in r²SCAN", "cell_A": [[9.507, 0.0, 0.0], [4.7535, 9.2391, 0.0], [0.0, 0.0, 26.6667]], "boundary_at_z_A": 13.33, "symbols": "W W W W W W W W W W W W W W W W W W W W W W W W W W W W W W W W W W W W W W W W W W W W W W W W W W W W W W W W W W W W W W W W W W W W W W W W W W W W W W W W W W W W W W W W W W W W W W W W W W W W W W W W W W W W W W W W W W W W W W W W W W W W W W W W W W W W W W W W W W W W W W W W F", "lowest_form_A": [[2.26, 0.27, 0.55], [0.64, 2.5, 0.75], [1.83, 4.76, 1.62], [0.3, 6.93, 1.96], [2.68, 2.31, 24.7], [1.04, 0.14, 25.05], [1.43, 7.12, 25.92], [-0.11, 4.89, 26.12], [5.43, 0.27, 0.55], [3.81, 2.5, 0.75], [5.0, 4.76, 1.62], [3.47, 6.93, 1.96], [5.85, 2.31, 24.7], [4.21, 0.14, 25.05], [4.6, 7.12, 25.92], [3.06, 4.89, 26.12], [8.6, 0.27, 0.55], [6.98, 2.5, 0.75], [8.17, 4.76, 1.62], [6.64, 6.93, 1.96], [9.02, 2.31, 24.7], [7.38, 0.14, 25.05], [7.77, 7.12, 25.92], [6.23, 4.89, 26.12], [-1.11, 9.09, 2.64], [2.04, 2.05, 3.09], [0.37, 4.19, 3.68], [1.97, 6.39, 4.21], [0.42, 8.55, 4.76], [0.41, 1.49, 5.29], [1.98, 3.65, 5.84], [0.4, 5.84, 6.36], [-1.17, 8.0, 6.93], [2.0, 0.93, 7.44], [0.41, 3.1, 8.01], [1.99, 5.3, 8.52], [0.44, 7.45, 9.09], [0.45, 0.39, 9.61], [1.95, 2.56, 10.12], [0.32, 4.76, 10.62], [-1.08, 6.91, 11.37], [0.58, 9.05, 11.73], [-0.4, 1.9, 13.33], [1.69, 4.48, 12.77], [-0.73, 9.03, 13.89], [0.97, 6.72, 14.16], [-0.3, 4.53, 14.99], [1.21, 2.34, 15.48], [2.65, 0.16, 16.01], [-0.49, 7.22, 16.47], [1.18, 5.08, 17.07], [-0.41, 2.86, 17.59], [1.14, 0.68, 18.15], [1.15, 7.76, 18.65], [-0.42, 5.59, 19.22], [1.17, 3.41, 19.74], [2.74, 1.24, 20.31], [-0.42, 8.3, 20.82], [1.18, 6.13, 21.38], [-0.4, 3.95, 21.9], [1.15, 1.78, 22.46], [1.15, 8.82, 22.98], [-0.35, 6.68, 23.58], [1.26, 4.47, 24.02], [2.06, 9.09, 2.64], [5.21, 2.05, 3.09], [3.54, 4.19, 3.69], [5.13, 6.39, 4.21], [3.58, 8.55, 4.76], [3.58, 1.49, 5.29], [5.16, 3.66, 5.84], [3.57, 5.83, 6.36], [2.0, 8.01, 6.94], [5.18, 0.94, 7.45], [3.57, 3.11, 7.99], [5.16, 5.28, 8.53], [3.61, 7.45, 9.08], [3.62, 0.39, 9.6], [5.13, 2.55, 10.17], [3.51, 4.76, 10.63], [2.08, 6.88, 11.36], [3.75, 9.08, 11.69], [3.62, 2.06, 12.31], [4.87, 4.36, 12.76], [2.48, 8.93, 13.88], [4.09, 6.72, 14.06], [2.86, 4.48, 14.97], [4.38, 2.31, 15.29], [5.83, 0.16, 15.99], [2.7, 7.21, 16.46], [4.34, 5.06, 17.04], [2.76, 2.86, 17.59], [4.31, 0.7, 18.13], [4.32, 7.76, 18.65], [2.75, 5.59, 19.22], [4.34, 3.41, 19.74], [5.91, 1.24, 20.3], [2.74, 8.3, 20.82], [4.35, 6.13, 21.38], [2.77, 3.95, 21.91], [4.32, 1.79, 22.46], [4.32, 8.82, 22.98], [2.82, 6.68, 23.58], [4.43, 4.47, 24.02], [5.23, 9.09, 2.64], [8.38, 2.05, 3.09], [6.71, 4.19, 3.69], [8.3, 6.39, 4.21], [6.75, 8.55, 4.76], [6.75, 1.49, 5.29], [8.32, 3.65, 5.85], [6.74, 5.83, 6.36], [5.17, 8.0, 6.93], [8.34, 0.94, 7.46], [6.76, 3.1, 8.01], [8.32, 5.29, 8.53], [6.78, 7.44, 9.09], [6.78, 0.4, 9.63], [8.31, 2.54, 10.26], [6.67, 4.74, 10.65], [5.25, 6.9, 11.33], [6.97, 9.01, 11.71], [6.47, 2.1, 12.61], [8.05, 4.36, 12.78], [5.64, 8.85, 13.88], [7.32, 6.73, 14.18], [6.04, 4.51, 14.96], [7.52, 2.34, 15.41], [9.01, 0.16, 15.98], [5.86, 7.2, 16.47], [7.51, 5.06, 17.06], [5.91, 2.86, 17.58], [7.48, 0.69, 18.13], [7.49, 7.76, 18.66], [5.92, 5.59, 19.22], [7.5, 3.41, 19.74], [9.08, 1.24, 20.3], [5.91, 8.29, 20.83], [7.52, 6.13, 21.38], [5.94, 3.95, 21.9], [7.49, 1.78, 22.46], [7.49, 8.82, 22.98], [5.99, 6.68, 23.58], [7.6, 4.47, 24.02], [1.49, 2.37, 12.4]], "top_of_the_easiest_route_A": [[2.26, 0.27, 0.55], [0.64, 2.5, 0.75], [1.83, 4.76, 1.62], [0.3, 6.93, 1.96], [2.68, 2.31, 24.7], [1.04, 0.14, 25.05], [1.43, 7.12, 25.92], [-0.11, 4.89, 26.12], [5.43, 0.27, 0.55], [3.81, 2.5, 0.75], [5.0, 4.76, 1.62], [3.47, 6.93, 1.96], [5.85, 2.31, 24.7], [4.21, 0.14, 25.05], [4.6, 7.12, 25.92], [3.06, 4.89, 26.12], [8.6, 0.27, 0.55], [6.98, 2.5, 0.75], [8.17, 4.76, 1.62], [6.64, 6.93, 1.96], [9.02, 2.31, 24.7], [7.38, 0.14, 25.05], [7.77, 7.12, 25.92], [6.23, 4.89, 26.12], [-1.12, 9.08, 2.64], [2.02, 2.05, 3.08], [0.36, 4.19, 3.68], [1.94, 6.39, 4.2], [0.4, 8.55, 4.75], [0.38, 1.49, 5.28], [1.96, 3.65, 5.84], [0.37, 5.83, 6.34], [-1.21, 8.0, 6.9], [1.96, 0.94, 7.44], [0.36, 3.1, 7.99], [1.94, 5.28, 8.53], [0.41, 7.45, 9.02], [0.39, 0.41, 9.61], [1.89, 2.56, 10.21], [0.28, 4.72, 10.61], [-1.17, 6.98, 10.99], [0.48, 9.04, 11.7], [0.11, 2.07, 12.68], [1.6, 4.37, 12.78], [-0.62, 9.06, 13.97], [1.14, 6.74, 14.32], [-0.21, 4.48, 14.97], [1.3, 2.32, 15.31], [2.73, 0.19, 16.07], [-0.4, 7.23, 16.56], [1.24, 5.04, 17.07], [-0.36, 2.87, 17.58], [1.19, 0.71, 18.15], [1.21, 7.76, 18.68], [-0.37, 5.59, 19.24], [1.21, 3.41, 19.74], [2.78, 1.24, 20.31], [-0.39, 8.3, 20.84], [1.21, 6.13, 21.4], [-0.38, 3.95, 21.91], [1.17, 1.79, 22.46], [1.16, 8.82, 22.98], [-0.34, 6.68, 23.59], [1.27, 4.47, 24.03], [2.05, 9.08, 2.64], [5.19, 2.05, 3.08], [3.52, 4.18, 3.68], [5.11, 6.39, 4.2], [3.56, 8.55, 4.75], [3.56, 1.49, 5.28], [5.12, 3.65, 5.83], [3.54, 5.83, 6.35], [1.97, 8.0, 6.92], [5.14, 0.94, 7.44], [3.53, 3.11, 8.0], [5.1, 5.27, 8.52], [3.55, 7.44, 9.08], [3.56, 0.43, 9.56], [5.06, 2.54, 10.21], [3.45, 4.74, 10.66], [2.01, 6.87, 11.39], [3.69, 9.05, 11.7], [3.31, 2.1, 12.52], [4.83, 4.35, 12.78], [2.54, 8.93, 13.9], [4.27, 6.74, 14.15], [2.93, 4.5, 14.93], [4.46, 2.33, 15.33], [5.91, 0.2, 16.02], [2.76, 7.22, 16.49], [4.39, 5.05, 17.06], [2.81, 2.87, 17.58], [4.37, 0.71, 18.15], [4.36, 7.76, 18.68], [2.79, 5.59, 19.23], [4.38, 3.41, 19.74], [5.95, 1.24, 20.31], [2.77, 8.3, 20.84], [4.37, 6.13, 21.39], [2.79, 3.95, 21.91], [4.34, 1.79, 22.46], [4.33, 8.82, 22.98], [2.84, 6.68, 23.59], [4.44, 4.47, 24.03], [5.22, 9.08, 2.64], [8.36, 2.04, 3.08], [6.69, 4.18, 3.68], [8.28, 6.39, 4.2], [6.73, 8.55, 4.75], [6.73, 1.49, 5.28], [8.29, 3.64, 5.83], [6.7, 5.83, 6.34], [5.12, 8.0, 6.91], [8.3, 0.94, 7.45], [6.7, 3.09, 8.0], [8.27, 5.26, 8.48], [6.71, 7.45, 9.02], [6.73, 0.39, 9.63], [8.24, 2.52, 10.21], [6.6, 4.7, 10.62], [5.19, 6.89, 11.3], [6.85, 9.12, 11.64], [6.45, 2.04, 12.58], [7.96, 4.15, 12.79], [5.8, 8.88, 13.9], [7.47, 6.74, 14.61], [6.08, 4.51, 14.98], [7.62, 2.31, 15.32], [9.08, 0.18, 15.98], [5.89, 7.22, 16.57], [7.57, 5.03, 17.1], [5.98, 2.87, 17.59], [7.54, 0.71, 18.13], [7.54, 7.76, 18.71], [5.96, 5.59, 19.24], [7.55, 3.4, 19.75], [9.11, 1.25, 20.31], [5.94, 8.3, 20.84], [7.54, 6.13, 21.4], [5.96, 3.95, 21.91], [7.51, 1.79, 22.46], [7.5, 8.82, 22.98], [6.0, 6.68, 23.59], [7.61, 4.47, 24.03], [-1.42, 6.26, 12.8]]}, "run_times": ["search for forms and paths on the learned potential PET-MAD, 23 runs (127 to 145 atoms): 2 to 936 s each on 8 vCPUs (AMD EPYC, Intel Xeon).", "search for forms and paths on the learned potential PET-MAD, 2 runs (143 to 145 atoms): 3,539 to 5,830 s each on 16 vCPUs (AMD EPYC).", "r²SCAN relaxations of forms, paths and saddles in the DFT code, 30 runs (128 to 145 atoms): 172 to 6,397 s each on 16 vCPUs (AMD EPYC, Intel Xeon).", "r²SCAN single point, with a search for lower electronic states, in the DFT code, 14 runs (129 to 145 atoms): 44 to 87 s each on one H100.", "PBEsol stresses of the perfect crystal, for its lattice, in the DFT code (1 atoms): 4 s on 16 vCPUs (AMD EPYC).", "PBEsol single point, with a search for lower electronic states, in the DFT code, 3 runs (129 to 144 atoms): 17 to 34 s each on one H100.", "RPBE stresses of the perfect crystal, for its lattice, in the DFT code (1 atoms): 5 s on 16 vCPUs (AMD EPYC).", "RPBE single point, with a search for lower electronic states, in the DFT code, 2 runs (144 atoms): 34 to 56 s each on one H100.", "PBEsol single point, with a search for lower electronic states, in the DFT code, 6 runs (128 to 145 atoms): 125 to 1,064 s each on 16 vCPUs (AMD EPYC, Intel Xeon, Intel Xeon 6975P-C).", "RPBE single point, with a search for lower electronic states, in the DFT code, 6 runs (128 to 145 atoms): 130 to 998 s each on 16 vCPUs (AMD EPYC, Intel Xeon).", "r²SCAN single point, with a search for lower electronic states, in the DFT code, 2 runs (128 to 129 atoms): 40 to 42 s each on one H200.", "PBEsol single point, with a search for lower electronic states, in the DFT code, 2 runs (128 to 129 atoms): 18 to 19 s each on one H200.", "RPBE single point, with a search for lower electronic states, in the DFT code, 3 runs (128 to 129 atoms): 16 to 21 s each on one H200.", "r²SCAN relaxations of forms, paths and saddles in the DFT code, 5 runs (129 atoms): 147 to 1,610 s each on 8 vCPUs (AMD EPYC).", "r²SCAN relaxations of forms, paths and saddles in the DFT code, in which at least one calculation stopped for want of memory: 202 s on 8 vCPUs (AMD EPYC).", "r²SCAN single point, with a search for lower electronic states, in the DFT code (128 atoms): 372 s on 16 vCPUs (AMD EPYC)."]}